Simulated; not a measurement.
{"film": "amorphous In₂O₃", "defect": "two H in an oxygen vacancy", "series": "Pairs of H in oxygen vacancies in amorphous In₂O₃, from site to site", "method": "Plane-wave PAW DFT in our DFT code, at the one k-point (¼, ¼, ¼) and at the film's own fixed lattice. r²SCAN found the structures, with the middle of a smooth cutoff at 330 eV in the searches and then at 540 eV. HSE06, DD-PBE0 and HISS are single points at those structures, at 510 eV. DD-PBE0 has 1/ε∞ = 0.243 of exact exchange, by the film's calculated ε∞, and HISS is a double range-separated hybrid. An even number of electrons was relaxed without spin, and then tested for a lower magnetic state in r²SCAN, but in the hybrids only at saddles with a narrow gap. \"HSE06, relaxed\" is no single point, but has each structure converged again in HSE06. At each charge DFT relaxed starting structures about the site, and for a full shell that stayed there a learned potential proposed more. The lowest form at the site was taken, which needn't be the lowest in the cell. Where hops were searched, it then settled, step by step, into any lower minimum that it reaches with its electrons kept, either over less than 0.2 eV or, if that minimum is no hop away, by a way no higher than its lowest hop. Values are for the settled form unless they say otherwise. At charge 0 only forms with both H on metals were searched, and others may lie lower. At +2, which was searched less widely, the pair is H₂, or one H on metal with a hydroxyl near it. A hop moves an O or H by over 1.5 Å to another site, or changes what an H is bonded to. It keeps any trapped electrons at every minimum and saddle on its way, and in r²SCAN has a barrier back of at least 0.15 eV. Its barrier is r²SCAN's highest saddle over the start, with no zero-point energy or correction for images. Where it has several, those within 0.1 eV of that one were tested too, and some lower ones, as where its prefactor is large. Its rate adds the waiting time over any of them that lengthens the wait by a quarter or more in some method. An untested one may still be the slowest. A rate is along that one way, and counts no time in any minimum but the start. A hop's end may fall further. A single hop may be undone, so these aren't the activation energies of diffusion. Climbing-image nudged elastic bands (NEBs) ran towards the likeliest neighbouring minima. A saddle was sought at each hump, and any that converged was relaxed down both sides, until saddles, or NEBs with no hump, joined the two ends, or a few rounds had run. The lowest hops found are given, with each sort of end in turn. Rates are from harmonic transition-state theory with quantum modes and no thermal expansion, times Skodje and Truhlar's tunnelling factor for a parabolic barrier. A prefactor is one saddle's rate divided by exp(−barrier/kT), so it includes the zero-point energy, which the barrier leaves out. Every method's rate has r²SCAN's prefactor, in which any other mode within 15 cm⁻¹ of zero counts as 15. The modes are the whole cell's, at the lower cutoff. Structures and charges are r²SCAN's. In, Ga and Zn count as bonded to O within 2.65, 2.35 and 2.5 Å, and to H within 2.45, 2.2 and 2.25. A bond to O is broken or made if it passes that by 0.15 Å on both sides. Coordinates are in Å from the O, the vacant site, the H or the middle of two H.", "film's_making": "The film is modelled by 7 cubic, periodic and stoichiometric cells of 180 atoms, with no surface and no hydrogen of their own. A learned potential cooled each from a melt, at 30 K/ps from 1,900 to 700 K, at no pressure. Most compositions were cooled more slowly, but those like this one then tend to crystallise. 5 more of this film's cells were dropped for beginning to crystallise. r²SCAN relaxed the cells to zero pressure, though a cube keeps a shear stress of about 1 GPa, and aged them: it put a vacancy (neutral, and +2) or a proton at each O, or a hydride beside each metal atom, relaxed, undid that and relaxed again, and kept any form that was over 0.04 eV lower with no O–O or metal–metal bond. A wider search can still find lower ones. A sputtered or ALD film isn't made so, and its structure may differ.", "known_errors": "At 34 sites r²SCAN's search was repeated with twice the effort and another seed. Of their 50 lowest barriers, 37 stayed within 0.05 eV. The rest moved by a median of 24%, and three several-fold, mostly as the defect began in another form. At the full cutoff and with opposite finite differences, 12 hops' r²SCAN prefactors moved by 0.08 of a decade (root mean square; 20%), but the harmonic approximation itself wasn't tested. Converged again in cells eight times as large, in r²SCAN at the lower cutoff, 61 barriers moved by 0.10 eV (root mean square; 12% of their mean), and most where the defect rearranges the film widely. Nine more had saddles whose filled level lay over r²SCAN's conduction edge or within 0.3 eV of it, and at least four of those ionised. Even with their electrons kept at the defect, the nine fell by 25% on average (17% in HSE06 at those structures), and two by over 75%. At the same structures, 31 r²SCAN barriers differed in VASP by 0.05 eV (root mean square; 6%). Against the RPA at the same structures, 36 barriers of defects with H were on average 12% lower in r²SCAN, and 7 to 8% in HSE06 and DD-PBE0, while HISS's scattered by 12%. For 24 of bare vacancies, the root mean square difference was 5% in HSE06 and DD-PBE0, 10% in r²SCAN and 14% in HISS.", "lab_check": "We found no measured barrier or rate that is known to be this defect's, so these values are unchecked. Models of films' anneals and transistors' drift that were built on like calculations have missed their tests against measurements.", "cell": {"atoms": "In72 O108", "side_Å": 13.45, "film's_density_g/cm³": 6.77}, "site": "cell 6, site 162 (In4), an O that was chosen at random, apart from its cell's others", "charges": [{"charge": "0", "start": {"vacant_O_site_in_the_perfect_film": {"its_metals_(and_how_many_O_each_has)": "In at 2.06 Å (5 O), In at 2.13 Å (6 O), In at 2.21 Å (5 O), In at 2.44 Å (6 O)", "Bader_charge_e": -1.27, "electron's_potential_energy_over_the_mean_at_O_eV": -0.27}, "hydrogen_is": "two H on metals", "hydrogen": [{"nearest_O_Å": 2.749, "its_metals": "In at 1.87 Å (3 O), In at 2.04 Å (5 O), In at 2.41 Å (4 O)", "other_H_Å": 3.075, "Bader_charge_e": -0.48}, {"nearest_O_Å": 2.463, "its_metals": "In at 1.91 Å (5 O), In at 1.91 Å (3 O)", "other_H_Å": 3.075, "Bader_charge_e": -0.41}]}, "search": "61 relaxations at neighbouring places, 18 NEBs and 27 saddles", "ionising": "It can give electrons to the conduction band, as it becomes one H on metal and a hydroxyl. In r²SCAN the lowest such way found has its top 0.55 eV over the start. That is only an upper bound, and has no rate, since the band lies well over its true edge at this k-point. That way is lower than any hop that was found at this charge, so in r²SCAN it would probably ionise first.", "hops": [{"hop": "H moves among the metals", "saddles_on_the_way": 1, "H_moves_Å": [4.27, 3.15], "film's_change": {"furthest_move": "O by 0.74 Å", "move_over_0.5_Å": "1 O", "bonds_broken": "1 In–O", "bonds_made": "2 In–O"}, "saddle": {"its_unstable_mode_moves_most": "H", "hydrogen": [{"nearest_O_Å": 2.197, "its_metals": "In at 1.71 Å (4 O), In at 2.17 Å (6 O), In at 2.24 Å (5 O)", "other_H_Å": 2.81, "Bader_charge_e": -0.37}, {"nearest_O_Å": 2.768, "its_metals": "In at 1.82 Å (4 O), In at 2.18 Å (4 O), In at 2.40 Å (4 O)", "other_H_Å": 2.81, "Bader_charge_e": -0.45}], "atoms_within_3.5_Å_of_the_moving_H_xyz": "H 0.00 0.00 0.00; In 1.12 0.17 -1.28; In -0.73 1.20 1.65; O 0.26 -2.18 -0.10; O -2.10 -0.26 0.72; In -1.59 -1.26 -0.95; O 0.68 2.15 0.24; O 0.84 -0.07 2.53; O -0.55 -0.49 -2.63; In 1.48 -1.76 1.54; H 2.77 -0.46 -0.01; O -2.19 2.60 0.82", "imaginary_wavenumber_cm⁻¹": 79}, "end": {"hydrogen_is": "two H on metals", "hydrogen": [{"nearest_O_Å": 2.367, "its_metals": "In at 2.01 Å (5 O), In at 2.06 Å (5 O), In at 2.20 Å (5 O)", "other_H_Å": 4.248, "Bader_charge_e": -0.5}, {"nearest_O_Å": 2.751, "its_metals": "In at 1.82 Å (4 O), In at 2.26 Å (5 O), In at 2.34 Å (4 O)", "other_H_Å": 4.248, "Bader_charge_e": -0.45}]}, "end_over_the_start_eV": {"r²SCAN": 0.32, "HSE06": 0.31, "DD-PBE0": 0.31, "HISS": 0.33, "HSE06, relaxed": 0.32}, "barrier_eV": {"r²SCAN": 0.71, "HSE06": 0.62, "DD-PBE0": 0.62, "HISS": 0.59, "HSE06, relaxed": 0.58}, "barrier's_range_across_methods": {"eV": 0.13, "percent_of_their_mean": 21}, "zero-point_change_eV": 0.0, "rates": {"100 °C": {"prefactor_THz": 12.0, "log10_of_the_rate_per_second": {"r²SCAN": 3.5, "HSE06": 4.8, "DD-PBE0": 4.7, "HISS": 5.2, "HSE06, relaxed": 5.3}, "range_in_decades": 1.8, "H's_rate_over_D's": 0.9}, "250 °C": {"prefactor_THz": 16.0, "log10_of_the_rate_per_second": {"r²SCAN": 6.3, "HSE06": 7.3, "DD-PBE0": 7.2, "HISS": 7.6, "HSE06, relaxed": 7.6}, "range_in_decades": 1.3, "H's_rate_over_D's": 0.9}, "400 °C": {"prefactor_THz": 18.0, "log10_of_the_rate_per_second": {"r²SCAN": 7.9, "HSE06": 8.7, "DD-PBE0": 8.6, "HISS": 8.9, "HSE06, relaxed": 8.9}, "range_in_decades": 1.0, "H's_rate_over_D's": 1.0}}}, {"hop": "H moves among the metals", "saddles_on_the_way": 1, "H_moves_Å": [0.1, 3.1], "film's_change": {"furthest_move": "O by 1.68 Å", "move_over_0.5_Å": "1 O and 1 In", "bonds_broken": "1 In–O", "bonds_made": "3 In–O"}, "saddle": {"its_unstable_mode_moves_most": "H", "hydrogen": [{"nearest_O_Å": 2.813, "its_metals": "In at 1.97 Å (5 O), In at 2.05 Å (4 O), In at 2.38 Å (4 O)", "other_H_Å": 2.64, "Bader_charge_e": -0.49}, {"nearest_O_Å": 2.324, "its_metals": "In at 1.85 Å (4 O), In at 2.26 Å (5 O)", "other_H_Å": 2.64, "Bader_charge_e": -0.4}], "atoms_within_3.5_Å_of_the_moving_H_xyz": "H 0.00 0.00 0.00; In 0.89 1.57 -0.41; In 0.64 -1.82 -1.17; O -1.02 -1.97 0.69; O 1.98 -0.05 -1.25; O 0.22 0.00 2.60; H -0.47 2.46 0.84; O -1.00 1.62 -1.90; In 0.62 -1.99 2.08; O -2.78 0.82 0.62; In -1.56 0.97 2.35; In -3.04 -1.27 0.21; In -1.96 2.76 -0.40", "imaginary_wavenumber_cm⁻¹": 256}, "end": {"hydrogen_is": "two H on metals", "hydrogen": [{"nearest_O_Å": 2.772, "its_metals": "In at 1.83 Å (4 O), In at 2.10 Å (5 O)", "other_H_Å": 3.44, "Bader_charge_e": -0.44}, {"nearest_O_Å": 2.362, "its_metals": "In at 1.75 Å (4 O), In at 2.12 Å (5 O)", "other_H_Å": 3.44, "Bader_charge_e": -0.39}]}, "end_over_the_start_eV": {"r²SCAN": 0.06, "HSE06": 0.11, "DD-PBE0": 0.11, "HISS": 0.13, "HSE06, relaxed": 0.12}, "barrier_eV": {"r²SCAN": 0.88, "HSE06": 1.02, "DD-PBE0": 1.01, "HISS": 1.19, "HSE06, relaxed": 0.96}, "barrier's_range_across_methods": {"eV": 0.31, "percent_of_their_mean": 30}, "zero-point_change_eV": -0.1, "rates": {"100 °C": {"prefactor_THz": 490.0, "log10_of_the_rate_per_second": {"r²SCAN": 2.8, "HSE06": 0.9, "DD-PBE0": 1.0, "HISS": -1.3, "HSE06, relaxed": 1.7}, "range_in_decades": 4.1, "H's_rate_over_D's": 1.6}, "250 °C": {"prefactor_THz": 310.0, "log10_of_the_rate_per_second": {"r²SCAN": 6.0, "HSE06": 4.7, "DD-PBE0": 4.7, "HISS": 3.1, "HSE06, relaxed": 5.2}, "range_in_decades": 2.9, "H's_rate_over_D's": 1.3}, "400 °C": {"prefactor_THz": 250.0, "log10_of_the_rate_per_second": {"r²SCAN": 7.8, "HSE06": 6.8, "DD-PBE0": 6.8, "HISS": 5.5, "HSE06, relaxed": 7.2}, "range_in_decades": 2.3, "H's_rate_over_D's": 1.3}}}, {"hop": "from two H on metals to one H on metal and a hydroxyl", "saddles_on_the_way": 1, "H_moves_Å": [2.63, 0.97], "film's_change": {"furthest_move": "O by 0.54 Å", "move_over_0.5_Å": "1 O", "bonds_made": "2 In–O"}, "saddle": {"its_unstable_mode_moves_most": "H", "hydrogen": [{"nearest_O_Å": 1.523, "its_metals": "In at 1.88 Å (4 O), In at 2.26 Å (4 O)", "other_H_Å": 3.005, "Bader_charge_e": -0.04}, {"nearest_O_Å": 2.33, "its_metals": "In at 1.85 Å (5 O), In at 2.05 Å (5 O)", "other_H_Å": 3.005, "Bader_charge_e": -0.43}], "atoms_within_3.5_Å_of_the_moving_H_xyz": "H 0.00 0.00 0.00; O -0.09 -0.96 1.18; In 0.58 0.69 -1.66; In -1.94 -0.02 1.15; O 2.04 1.96 -0.46; O -1.04 -2.51 -0.95; O 0.32 1.44 2.49; H 2.77 -1.07 -0.44; O 1.28 -1.08 -2.54; In 0.23 -3.03 0.69; O -3.09 -0.13 -0.65; In 1.00 -0.45 2.99; In -2.35 1.63 -1.79; In 1.05 2.99 1.23", "imaginary_wavenumber_cm⁻¹": 1007}, "end": {"hydrogen_is": "one H on metal and a hydroxyl", "hydrogen": [{"nearest_O_Å": 0.972, "next_O_Å": 2.66, "between_those_O_Å": 2.6, "nearest_O's_metals": "In at 2.17 Å (5 O), In at 2.23 Å (6 O), In at 2.23 Å (5 O)", "other_H_Å": 2.248, "Bader_charge_e": 0.56}, {"nearest_O_Å": 2.349, "its_metals": "In at 1.85 Å (5 O), In at 2.09 Å (5 O)", "other_H_Å": 2.248, "Bader_charge_e": -0.45}], "trapped_electrons": {"of_the_highest_filled_level": "In with 4 O has 20% (and gains 0.70 e), In with 5 O has 9% (and gains 0.29 e), In with 5 O has 6% (and gains 0.17 e)", "closest_of_those_metals": "In–In at 2.85 Å, against 3.10 in the perfect film"}}, "end_over_the_start_eV": {"r²SCAN": -0.2, "HSE06": -0.2, "DD-PBE0": -0.2, "HISS": 0.02}, "barrier_eV": {"r²SCAN": 1.13, "HSE06": 1.21, "DD-PBE0": 1.21, "HISS": 1.44, "HSE06, relaxed": 1.22}, "barrier's_range_across_methods": {"eV": 0.31, "percent_of_their_mean": 25}, "zero-point_change_eV": -0.07, "rates": {"100 °C": {"prefactor_THz": 170.0, "log10_of_the_rate_per_second": {"r²SCAN": -1.0, "HSE06": -2.1, "DD-PBE0": -2.1, "HISS": -5.1, "HSE06, relaxed": -2.2}, "range_in_decades": 4.2, "H's_rate_over_D's": 2.7}, "250 °C": {"prefactor_THz": 84.0, "log10_of_the_rate_per_second": {"r²SCAN": 3.1, "HSE06": 2.3, "DD-PBE0": 2.3, "HISS": 0.1, "HSE06, relaxed": 2.2}, "range_in_decades": 3.0, "H's_rate_over_D's": 1.9}, "400 °C": {"prefactor_THz": 63.0, "log10_of_the_rate_per_second": {"r²SCAN": 5.4, "HSE06": 4.8, "DD-PBE0": 4.7, "HISS": 3.0, "HSE06, relaxed": 4.7}, "range_in_decades": 2.3, "H's_rate_over_D's": 1.7}}, "notes": ["At the end, in r²SCAN, the highest filled level lies over the conduction edge or within 0.3 eV of it, so in a larger cell the band may take its electrons.", "At the end, relaxing in HSE06 led to another structure, with a move of 0.7 Å, so that has no value."]}]}], "note_on_the_runs": "A run of rough relaxations has up to four, with the time of all and the steps of the longest.", "run_times": ["rough r²SCAN relaxations of a search, in our DFT code, 16 runs (181 atoms): 286 to 1,011 s each on 8 vCPUs (AMD EPYC).", "rough r²SCAN bands, with their saddles and descents, in our DFT code, 18 runs (181 atoms): 315 to 3,374 s each on 8 vCPUs (AMD EPYC).", "r²SCAN saddle search and single point, in our DFT code, 4 runs (181 atoms): 417 to 495 s each on 8 vCPUs (AMD EPYC).", "single points in HSE06, DD-PBE0, HISS, with the search for lower states, in our DFT code, 6 runs (181 atoms): 44 to 52 s each on one H200.", "HSE06 saddle search and single point, in our DFT code, 3 runs (181 atoms): 35 to 75 s each on one H200.", "r²SCAN relaxation and single point, in our DFT code, 3 runs (181 atoms): 322 to 404 s each on 8 vCPUs (AMD EPYC).", "HSE06 relaxation and single point, in our DFT code, 3 runs (181 atoms): 26 to 30 s each on one H200.", "the whole cell's rough r²SCAN force constants, by finite differences, in our DFT code, 4 runs (181 atoms): 226 to 256 s each on one H200."]}